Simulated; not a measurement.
{"subject": "Diffusion of H as an interstitial along the (112)[1-10] symmetric tilt boundary of CuAl2 (θ phase)", "series": ["Interstitials diffusing along the (112)[1-10] symmetric tilt boundary of CuAl2 (θ phase), in which the moving element changes", "Diffusion of H as an interstitial along grain boundaries of CuAl2 (θ phase), in which the boundary changes"], "method": "Plane-wave PAW r²SCAN, at a cutoff of 510 eV, with no spin–orbit coupling, zero-point energy, tunnelling or entropy. The periodic cell has 138 sites and one defect, 9.8 Å from its images. Its size is fixed, as are the atoms at its second boundary, 12.1 Å away. The perfect crystal's cell has 96 sites, and meshes that are about as dense. A learned potential proposed the defect's forms and the hops between them, some of several atoms at once, within about 4.5 Å of the boundary. An optimiser of ours then relaxed on r²SCAN's forces the forms that might be lowest, and the forms and saddles of the lowest routes, aiming at 0.03 eV/Å, on 6 k-points and with a Gaussian smearing of 0.25 eV. Those runs had no spin. Hops in which atoms pass from site to site in a ring round the cell, or that take an antisite about half its width from the rest of the defect, were left out. Each relaxed hop was traced from end to end, in steps that move no atom by more than about 0.7 Å, so a short one may have no points but its ends and its top. No frequencies were calculated. Each energy is a single point on 31 k-points, with a search for lower electronic states, extrapolated from a smearing of 0.15 eV. There the program solves a few k-points and interpolates to the rest, and the search's trials take a coarser mesh. The other methods are such single points on r²SCAN's deciding structures, on 31 k-points, scaled to their own volume of CuAl2: PBEsol (480 eV, lengths × 1.0011) and RPBE (480 eV, lengths × 1.0199). Lengths, charges and moments are r²SCAN's. A route is a chain of hops that carries H on without end, at least partly along the named direction, and its migration barrier is its highest point over that defect's lowest form. Each migration barrier counts from the lowest state in its own cell, so where the boundary binds the mover it can have a higher one than the crystal and still carry more.", "known_errors": "In random cases without a gap, a second search, twice as hard and on another potential, changed the easiest direction's value by 0.03 eV on average (2% of the mean value), and by over 0.1 eV in 4 of 32, and the other direction's by 0.02 eV on average (1% of the mean value), and by over 0.1 eV in 3 of 32. In tests, mostly of metals' grain boundaries, a new search in a cell of about twice the area changed the easiest direction's value by 0.15 eV on average (8% of the mean value), and by over 0.1 eV in 7 of 12, and the other direction's by 0.13 eV on average (6% of the mean value), and by over 0.1 eV in 3 of 11. One ordered boundary or interface at 0 K isn't a real one, which is more disordered and has many routes.", "lab_check": "Too few measurements could be compared to pass or fail our migration barriers in conducting compounds. The mean error of r²SCAN was 1.56 eV for 3 loosely measured activation energies of guests in films of TiN (205% of their size, with all of ours too high). Such measurements disagree widely, and a film may have open gaps between its grains.", "clean_boundary": {"method": "r²SCAN", "crystal": "θ phase", "disorientation_deg": 59.03, "energy_J_m2": 0.232, "excess_volume_A": 0.06, "roomiest_hole_radius_A": 2.33, "roomiest_hole_radius_in_the_bulk_A": 1.85, "repeat_in_coincidence_cells": 2, "found_by": "A search of 14,672 trials on interatomic potentials, ranked by the learned PET-MAD, varied the grains' slide, the boundary's number of atoms and its repeat, at the crystal's composition. r²SCAN relaxed the lowest candidates, and this is the lowest of those that ended soundly, or the simplest that ties with it."}, "in_the_perfect_crystal": [{"defect": "H as an interstitial", "searched": {"PET-MAD": {"starts": 31, "forms": 3, "paths": 24}, "r²SCAN": {"forms": 1, "paths": 1}}, "forms": [{"form": "A", "H": {"neighbours_A": {"Al": [1.63, 1.63]}, "next_atom_beyond_those_A": 2.8, "Voronoi_volume_A3": 11.4, "Bader_charge_e": -0.94}, "over_the_lowest_form_eV": {"r²SCAN": 0.0}}], "main_hops": [{"hop": 1, "between_forms": ["A", "A"], "atoms_that_move_A": [["H", 2.4]], "H_at_the_top": {"neighbours_A": {"Al": [1.91, 1.91, 1.91, 1.91]}, "next_atom_beyond_those_A": 2.99, "Voronoi_volume_A3": 10.1, "Bader_charge_e": -1.25}, "top_over_its_two_ends_eV": {"r²SCAN": [0.09, 0.09]}, "top_over_the_lowest_form_eV": {"r²SCAN": 0.09}}], "lowest_route_in_any_direction": {"hops_in_a_repeat": 2, "repeat_A": 4.8, "highest_hop": 1, "migration_barrier_eV": {"r²SCAN": 0.09, "PBEsol": 0.01, "RPBE": 0.12}}}], "at_the_boundary": [{"defect": "H as an interstitial", "searched": {"PET-MAD": {"starts": 224, "forms": 103, "paths": 531}, "r²SCAN": {"forms": 21, "paths": 16, "further_tops_looked_at": 42}}, "forms": [{"form": "A", "H": {"height_A": 3.32, "neighbours_A": {"Al": [1.67, 1.67]}, "next_atom_beyond_those_A": 2.46, "Voronoi_volume_A3": 11.4}, "over_the_lowest_form_eV": {"r²SCAN": 0.0}}, {"form": "B", "H": {"height_A": 3.5, "neighbours_A": {"Al": [1.68, 1.69]}, "next_atom_beyond_those_A": 2.32, "Voronoi_volume_A3": 11.6}, "over_the_lowest_form_eV": {"r²SCAN": 0.01}}, {"form": "C", "H": {"height_A": 3.6, "neighbours_A": {"Al": [1.67, 1.67]}, "next_atom_beyond_those_A": 2.35, "Voronoi_volume_A3": 11.3}, "over_the_lowest_form_eV": {"r²SCAN": 0.07}}, {"form": "D", "H": {"height_A": 1.55, "neighbours_A": {"Al": [1.8, 1.81, 1.85]}, "next_atom_beyond_those_A": 2.99, "Voronoi_volume_A3": 11.8}, "over_the_lowest_form_eV": {"r²SCAN": 0.08}}, {"form": "E", "H": {"height_A": 3.48, "neighbours_A": {"Al": [1.68, 1.69]}, "next_atom_beyond_those_A": 2.36, "Voronoi_volume_A3": 11.3}, "over_the_lowest_form_eV": {"r²SCAN": 0.09}}, {"form": "F", "H": {"height_A": 1.46, "neighbours_A": {"Al": [1.8, 1.81, 1.85]}, "next_atom_beyond_those_A": 2.92, "Voronoi_volume_A3": 11.7}, "over_the_lowest_form_eV": {"r²SCAN": 0.13}}, {"form": "G", "H": {"height_A": 1.5, "neighbours_A": {"Al": [1.79, 1.82, 1.92]}, "next_atom_beyond_those_A": 2.38, "Voronoi_volume_A3": 11.4}, "over_the_lowest_form_eV": {"r²SCAN": 0.2}}, {"form": "H", "H": {"height_A": 0.11, "neighbours_A": {"Al": [1.78, 1.84, 1.98]}, "next_atom_beyond_those_A": 2.46, "Voronoi_volume_A3": 11.6}, "over_the_lowest_form_eV": {"r²SCAN": 0.39}}, {"form": "I", "H": {"height_A": 1.14, "neighbours_A": {"Al": [1.71, 1.81], "Cu": [1.78]}, "next_atom_beyond_those_A": 2.52, "Voronoi_volume_A3": 11.0}, "over_the_lowest_form_eV": {"r²SCAN": 0.41}}, {"form": "J", "H": {"height_A": 0.64, "neighbours_A": {"Cu": [1.61], "Al": [1.81, 2.01]}, "next_atom_beyond_those_A": 2.77, "Voronoi_volume_A3": 12.0}, "over_the_lowest_form_eV": {"r²SCAN": 0.48}}, {"form": "K", "H": {"height_A": 1.02, "neighbours_A": {"Cu": [1.73], "Al": [1.8, 1.86, 2.11]}, "next_atom_beyond_those_A": 2.95, "Voronoi_volume_A3": 10.1}, "over_the_lowest_form_eV": {"r²SCAN": 0.53}}, {"form": "L", "H": {"height_A": 0.6, "neighbours_A": {"Cu": [1.68], "Al": [1.8, 1.81]}, "next_atom_beyond_those_A": 2.62, "Voronoi_volume_A3": 10.3}, "over_the_lowest_form_eV": {"r²SCAN": 0.54}}, {"form": "M", "H": {"height_A": 1.05, "neighbours_A": {"Cu": [1.69], "Al": [1.77, 1.82]}, "next_atom_beyond_those_A": 2.46, "Voronoi_volume_A3": 10.4}, "over_the_lowest_form_eV": {"r²SCAN": 0.56}}, {"form": "N", "H": {"height_A": 2.55, "neighbours_A": {"Cu": [1.68], "Al": [1.86, 1.89]}, "next_atom_beyond_those_A": 2.33, "Voronoi_volume_A3": 9.8}, "over_the_lowest_form_eV": {"r²SCAN": 0.59}}, {"form": "O", "H": {"height_A": 2.79, "neighbours_A": {"Cu": [1.68], "Al": [1.75, 1.77]}, "next_atom_beyond_those_A": 2.45, "Voronoi_volume_A3": 9.6}, "over_the_lowest_form_eV": {"r²SCAN": 0.68}}], "main_hops": [{"hop": 1, "between_forms": ["N", "E"], "atoms_that_move_A": [["H", 1.37]], "H_at_the_top": {"height_A": 2.72, "neighbours_A": {"Al": [1.81, 1.92], "Cu": [1.86]}, "next_atom_beyond_those_A": 2.3, "Voronoi_volume_A3": 10.1}, "top_over_its_two_ends_eV": {"r²SCAN": [0.01, 0.51]}, "top_over_the_lowest_form_eV": {"r²SCAN": 0.6}}, {"hop": 2, "between_forms": ["L", "F"], "atoms_that_move_A": [["H", 2.23]], "H_at_the_top": {"height_A": 0.64, "neighbours_A": {"Cu": [1.64], "Al": [1.93, 2.11]}, "next_atom_beyond_those_A": 2.3, "Voronoi_volume_A3": 9.6}, "top_over_its_two_ends_eV": {"r²SCAN": [0.13, 0.55]}, "top_over_the_lowest_form_eV": {"r²SCAN": 0.68}}, {"hop": 3, "between_forms": ["O", "N"], "atoms_that_move_A": [["H", 1.77]], "H_at_the_top": {"height_A": 2.59, "neighbours_A": {"Cu": [1.65], "Al": [1.77, 1.81]}, "next_atom_beyond_those_A": 2.48, "Voronoi_volume_A3": 9.6}, "top_over_its_two_ends_eV": {"r²SCAN": [0.01, 0.09]}, "top_over_the_lowest_form_eV": {"r²SCAN": 0.68}}, {"hop": 4, "between_forms": ["I", "N"], "atoms_that_move_A": [["H", 2.91]], "H_at_the_top": {"height_A": 1.36, "neighbours_A": {"Cu": [1.69], "Al": [1.83, 2.1, 2.19, 2.23]}, "next_atom_beyond_those_A": 2.77, "Voronoi_volume_A3": 9.5}, "top_over_its_two_ends_eV": {"r²SCAN": [0.27, 0.09]}, "top_over_the_lowest_form_eV": {"r²SCAN": 0.69}}, {"hop": 5, "between_forms": ["H", "K"], "atoms_that_move_A": [["H", 2.27]], "H_at_the_top": {"height_A": 0.37, "neighbours_A": {"Cu": [1.64], "Al": [1.79, 1.83]}, "next_atom_beyond_those_A": 2.51, "Voronoi_volume_A3": 9.8}, "top_over_its_two_ends_eV": {"r²SCAN": [0.3, 0.15]}, "top_over_the_lowest_form_eV": {"r²SCAN": 0.69}}, {"hop": 6, "between_forms": ["J", "M"], "atoms_that_move_A": [["H", 2.25]], "H_at_the_top": {"height_A": 1.23, "neighbours_A": {"Cu": [1.62], "Al": [1.9, 2.02]}, "next_atom_beyond_those_A": 2.35, "Voronoi_volume_A3": 9.7}, "top_over_its_two_ends_eV": {"r²SCAN": [0.23, 0.14]}, "top_over_the_lowest_form_eV": {"r²SCAN": 0.71}}, {"hop": 7, "between_forms": ["C", "O"], "atoms_that_move_A": [["H", 2.32]], "H_at_the_top": {"height_A": 3.12, "neighbours_A": {"Al": [1.85, 1.86, 2.05, 2.29], "Cu": [1.95]}, "next_atom_beyond_those_A": 2.75, "Voronoi_volume_A3": 9.1}, "top_over_its_two_ends_eV": {"r²SCAN": [0.69, 0.09]}, "top_over_the_lowest_form_eV": {"r²SCAN": 0.77}}, {"hop": 8, "between_forms": ["G", "K"], "atoms_that_move_A": [["H", 3.34]], "H_at_the_top": {"height_A": 0.45, "neighbours_A": {"Cu": [1.65], "Al": [1.94, 2.02, 2.16]}, "next_atom_beyond_those_A": 2.4, "Voronoi_volume_A3": 9.1}, "top_over_its_two_ends_eV": {"r²SCAN": [0.59, 0.25]}, "top_over_the_lowest_form_eV": {"r²SCAN": 0.79}}], "lowest_route_along_[1-10]": {"hops_in_a_repeat": 9, "repeat_A": {"[1-10]": 8.49, "[11-1]": 4.88}, "highest_hop": 8, "migration_barrier_eV": {"r²SCAN": 0.79, "PBEsol": 0.59, "RPBE": 0.66}}, "lowest_route_along_[11-1]": {"hops_in_a_repeat": 8, "repeat_A": {"[1-10]": 0.0, "[11-1]": 9.75}, "highest_hop": 6, "migration_barrier_eV": {"r²SCAN": 0.71, "PBEsol": 0.52, "RPBE": 0.6}}}], "result": {"in the perfect crystal": {"migration_barrier_eV": {"r²SCAN": 0.09, "PBEsol": 0.01, "RPBE": 0.12}}, "along [1-10]": {"migration_barrier_eV": {"r²SCAN": 0.79, "PBEsol": 0.59, "RPBE": 0.66}}, "along [11-1]": {"migration_barrier_eV": {"r²SCAN": 0.71, "PBEsol": 0.52, "RPBE": 0.6}}, "segregation_energy_eV_negative_if_bound": {"r²SCAN": -0.13, "PBEsol": -0.09, "RPBE": -0.05}, "easiest_top_over_the_lowest_state_in_the_perfect_crystal_eV": {"r²SCAN": 0.57, "PBEsol": 0.43, "RPBE": 0.55}, "easiest_direction_less_the_perfect_crystal_eV": {"r²SCAN": 0.61, "PBEsol": 0.52, "RPBE": 0.48}, "agreement": "The methods agree on the sign. In r²SCAN, PBEsol and RPBE the migration barrier is higher along the boundary. They span 0.13 eV, or 21% of the largest.", "with_the_segregation_energy_counted": {"about": "That difference plus the segregation energy is the change in the activation energy of the flux that this defect carries, while it's dilute and in equilibrium with the perfect crystal. A strongly bound one soon fills its sites, and then gains less. Another defect may carry more.", "easiest_direction_less_the_perfect_crystal_eV": {"r²SCAN": 0.48, "PBEsol": 0.43, "RPBE": 0.43}, "agreement": "The methods agree on the sign. In r²SCAN, PBEsol and RPBE that flux has a higher activation energy along the boundary. They span 0.05 eV, or 10% of the largest."}, "log10_rates": {"about": "The common logarithm of (kT/h) exp(−E/kT), per second, with that migration barrier as E. The prefactor is assumed, and entropies and correlation are left out, so it may be off by a few powers of ten. It's for a defect that is already there.", "at_100_C": {"easiest direction": {"r²SCAN": 3.3, "PBEsol": 5.9, "RPBE": 4.8, "spread": 2.6}, "perfect crystal": {"r²SCAN": 11.7, "PBEsol": 12.8, "RPBE": 11.3, "spread": 1.5}}, "at_400_C": {"easiest direction": {"r²SCAN": 7.8, "PBEsol": 9.3, "RPBE": 8.7, "spread": 1.5}, "perfect crystal": {"r²SCAN": 12.5, "PBEsol": 13.1, "RPBE": 12.2, "spread": 0.9}}}}, "structures": {"of": "H as an interstitial, at the boundary, relaxed in r²SCAN", "cell_A": [[8.4873, 4.8752, 0.0], [0.0, 9.7504, 0.0], [0.0, 0.0, 24.1337]], "boundary_at_z_A": 12.07, "symbols": "Cu Cu Al Al Al Al Cu Cu Cu Cu Al Al Al Al Al Cu Cu Cu Cu Al Al Al Al Al Al Cu Al Al Al Al Cu Al Al Cu Cu Al Al Cu Al Al Al Al Cu Al Cu Al Al Al Cu Cu Al Al Al Al Al Al Cu Cu Al Cu Al Cu Al Al Al Al Al Al Al Al Cu Cu Cu Cu Al Al Al Al Al Al Cu Cu Cu Al Al Al Al Cu Cu Cu Cu Al Al Al Al Al Al Al Al Cu Al Al Cu Cu Al Al Cu Al Al Al Al Cu Al Cu Al Al Al Cu Cu Al Al Al Al Al Al Cu Cu Al Cu Al Cu Al Al Al Al Al Al Al H", "lowest_form_A": [[2.21, 10.49, 0.03], [5.4, 8.66, 0.21], [5.26, 6.21, 0.24], [5.37, 11.35, 0.3], [1.02, 3.48, 0.87], [1.04, 8.43, 1.06], [7.33, 7.24, 1.54], [7.44, 12.09, 1.56], [3.24, 7.19, 1.64], [3.24, 2.31, 1.65], [6.68, 4.68, 1.79], [3.84, 9.62, 1.83], [6.82, 9.65, 1.85], [3.94, 4.65, 1.85], [4.6, 9.84, 22.17], [5.28, 12.27, 22.18], [5.28, 7.36, 22.19], [1.08, 7.25, 22.24], [1.07, 2.35, 22.29], [7.44, 8.48, 22.81], [7.35, 13.24, 23.09], [3.24, 3.05, 23.46], [3.14, 7.98, 23.46], [8.26, 5.86, 23.91], [8.46, 10.73, 23.94], [2.49, 5.52, 24.07], [1.13, 5.88, 2.39], [1.09, 1.11, 2.4], [5.34, 12.12, 3.07], [5.32, 7.29, 3.08], [7.45, 6.03, 3.74], [8.26, 13.32, 3.76], [8.25, 8.42, 3.78], [7.49, 10.92, 3.79], [3.23, 6.0, 3.81], [2.42, 3.53, 3.82], [2.44, 8.4, 3.82], [3.22, 10.89, 3.83], [5.35, 4.73, 4.45], [5.35, 9.61, 4.46], [1.09, 1.21, 5.21], [1.11, 6.08, 5.22], [7.47, 4.83, 5.84], [6.7, 7.26, 5.85], [7.47, 9.7, 5.86], [6.7, 12.15, 5.86], [3.99, 7.24, 5.89], [3.99, 2.37, 5.9], [3.22, 9.68, 5.9], [3.22, 4.8, 5.9], [1.1, 8.43, 6.51], [1.1, 3.56, 6.52], [5.36, 4.88, 7.28], [5.34, 9.76, 7.29], [8.28, 11.0, 7.91], [8.27, 6.11, 7.92], [7.48, 13.37, 7.93], [7.48, 8.5, 7.93], [2.44, 10.94, 7.98], [3.22, 8.46, 7.98], [2.45, 6.05, 7.99], [3.22, 3.6, 7.99], [5.34, 7.21, 8.6], [5.35, 12.11, 8.61], [1.1, 8.65, 9.28], [1.08, 3.69, 9.32], [6.75, 9.86, 9.82], [6.72, 4.94, 9.83], [3.95, 9.69, 10.0], [3.86, 4.78, 10.09], [3.21, 2.36, 10.11], [3.2, 7.24, 10.12], [7.4, 7.33, 10.13], [7.43, 12.25, 10.21], [1.06, 6.1, 10.78], [1.14, 1.37, 11.0], [5.24, 11.58, 11.37], [5.35, 6.62, 11.38], [0.29, 8.75, 11.8], [-0.07, 3.83, 11.83], [5.91, 9.1, 11.94], [6.36, 4.05, 12.07], [3.11, 5.95, 12.32], [3.23, 8.4, 12.29], [3.11, 3.29, 12.37], [7.45, 11.14, 12.88], [7.46, 6.16, 13.1], [1.15, 7.39, 13.61], [1.04, 2.51, 13.6], [5.26, 7.43, 13.7], [5.26, 12.29, 13.7], [1.8, 9.95, 13.86], [4.8, 4.99, 13.79], [1.45, 4.96, 13.74], [4.55, 9.97, 13.92], [7.34, 8.72, 14.46], [7.42, 13.48, 14.47], [3.14, 2.51, 15.11], [3.17, 7.55, 15.1], [1.04, 8.59, 15.82], [0.25, 1.32, 15.83], [0.22, 6.2, 15.84], [1.01, 3.73, 15.82], [5.26, 8.62, 15.89], [6.06, 11.1, 15.89], [6.08, 6.22, 15.88], [5.27, 3.75, 15.88], [3.14, 9.95, 16.55], [3.14, 4.84, 16.67], [7.39, 13.42, 17.28], [7.38, 8.55, 17.28], [1.01, 9.8, 17.92], [1.78, 7.37, 17.95], [1.01, 4.93, 17.93], [1.78, 2.48, 17.93], [4.49, 7.4, 17.99], [4.5, 12.26, 17.97], [5.26, 4.95, 17.96], [5.26, 9.83, 17.98], [7.39, 6.2, 18.59], [7.39, 11.07, 18.6], [3.13, 9.74, 19.36], [3.14, 4.86, 19.42], [0.2, 3.62, 19.99], [0.22, 8.51, 20.0], [1.01, 1.25, 20.01], [1.0, 6.12, 20.02], [6.04, 3.69, 20.05], [5.27, 6.15, 20.06], [6.03, 8.57, 20.07], [5.26, 11.02, 20.07], [3.13, 7.4, 20.69], [3.13, 2.5, 20.7], [7.39, 5.94, 21.38], [7.39, 10.93, 21.4], [1.72, 4.75, 21.92], [1.75, 9.66, 21.92], [4.54, 4.93, 22.08], [3.17, 5.91, 15.38]], "top_of_the_easiest_route_A": [[2.21, 10.49, 0.03], [5.4, 8.66, 0.21], [5.26, 6.21, 0.24], [5.37, 11.35, 0.3], [1.02, 3.48, 0.87], [1.04, 8.43, 1.06], [7.33, 7.24, 1.54], [7.44, 12.09, 1.56], [3.24, 7.19, 1.64], [3.24, 2.31, 1.65], [6.68, 4.68, 1.79], [3.84, 9.62, 1.83], [6.82, 9.65, 1.85], [3.94, 4.65, 1.85], [4.6, 9.84, 22.17], [5.28, 12.27, 22.18], [5.28, 7.36, 22.19], [1.08, 7.25, 22.24], [1.07, 2.35, 22.29], [7.44, 8.48, 22.81], [7.35, 13.24, 23.09], [3.24, 3.05, 23.46], [3.14, 7.98, 23.46], [8.26, 5.86, 23.91], [8.46, 10.73, 23.94], [2.49, 5.52, 24.07], [1.13, 5.88, 2.39], [1.08, 1.11, 2.41], [5.34, 12.13, 3.07], [5.32, 7.3, 3.08], [7.45, 6.04, 3.74], [8.25, 13.33, 3.77], [8.25, 8.43, 3.78], [7.48, 10.93, 3.79], [3.22, 6.0, 3.81], [2.42, 3.54, 3.82], [2.43, 8.41, 3.82], [3.22, 10.9, 3.84], [5.34, 4.73, 4.46], [5.34, 9.61, 4.46], [1.09, 1.22, 5.21], [1.11, 6.1, 5.22], [7.46, 4.84, 5.84], [6.69, 7.28, 5.84], [7.46, 9.72, 5.85], [6.69, 12.16, 5.86], [3.98, 7.25, 5.9], [3.99, 2.38, 5.91], [3.21, 9.69, 5.9], [3.22, 4.81, 5.9], [1.09, 8.44, 6.51], [1.09, 3.57, 6.51], [5.35, 4.9, 7.29], [5.32, 9.8, 7.3], [8.26, 11.02, 7.92], [8.26, 6.14, 7.9], [7.47, 13.39, 7.94], [7.44, 8.53, 7.92], [2.43, 10.95, 7.99], [3.22, 8.48, 7.99], [2.44, 6.06, 8.0], [3.21, 3.62, 8.0], [5.35, 7.23, 8.61], [5.35, 12.14, 8.62], [1.09, 8.56, 9.29], [1.04, 3.83, 9.27], [6.72, 9.88, 9.84], [6.8, 4.98, 9.86], [3.9, 9.7, 10.03], [4.02, 4.84, 10.03], [3.21, 2.38, 10.15], [3.22, 7.25, 10.13], [7.42, 7.41, 10.14], [7.41, 12.26, 10.22], [1.06, 6.18, 10.88], [1.04, 1.26, 10.68], [5.27, 11.56, 11.41], [5.39, 6.7, 11.39], [0.2, 8.78, 11.85], [0.05, 3.85, 11.86], [6.04, 9.13, 12.04], [6.24, 4.16, 12.08], [3.17, 5.97, 12.29], [3.23, 8.41, 12.31], [3.2, 3.26, 12.47], [7.48, 11.13, 12.97], [7.48, 6.19, 13.14], [1.16, 7.39, 13.6], [1.07, 2.56, 13.67], [5.26, 7.44, 13.72], [5.28, 12.31, 13.74], [1.8, 9.97, 13.85], [4.68, 5.02, 13.94], [1.67, 4.99, 13.89], [4.54, 9.98, 13.94], [7.37, 8.73, 14.47], [7.41, 13.52, 14.48], [3.15, 2.49, 15.19], [3.17, 7.34, 15.16], [1.05, 8.59, 15.81], [0.25, 1.31, 15.85], [0.26, 6.2, 15.85], [1.01, 3.72, 15.88], [5.27, 8.62, 15.89], [6.08, 11.09, 15.91], [6.07, 6.23, 15.91], [5.28, 3.73, 15.92], [3.14, 9.88, 16.54], [3.15, 5.03, 16.54], [7.41, 13.4, 17.29], [7.38, 8.54, 17.3], [1.02, 9.78, 17.92], [1.79, 7.35, 17.93], [1.03, 4.92, 17.94], [1.79, 2.47, 17.95], [4.5, 7.38, 17.97], [4.49, 12.25, 17.98], [5.27, 4.94, 17.98], [5.26, 9.82, 17.99], [7.4, 6.19, 18.59], [7.39, 11.06, 18.6], [3.14, 9.73, 19.36], [3.15, 4.85, 19.38], [0.21, 3.61, 20.0], [0.22, 8.5, 20.0], [1.01, 1.23, 20.02], [1.01, 6.11, 20.02], [6.05, 3.68, 20.06], [5.27, 6.15, 20.06], [6.04, 8.56, 20.07], [5.27, 11.01, 20.07], [3.14, 7.39, 20.69], [3.13, 2.5, 20.69], [7.39, 5.94, 21.38], [7.4, 10.92, 21.4], [1.73, 4.75, 21.91], [1.76, 9.65, 21.92], [4.55, 4.93, 22.08], [2.27, 3.49, 10.84]]}, "run_times": ["search for forms and paths on the learned potential PET-MAD (139 atoms): 4,368 s on 16 vCPUs (Intel Xeon).", "r²SCAN relaxations of forms, paths and saddles in the DFT code, 61 runs (97 to 139 atoms): 36 to 3,761 s each on 8 vCPUs (AMD EPYC, Intel Xeon).", "search for forms and paths on the learned potential PET-MAD, 14 runs (97 to 139 atoms): 3 to 664 s each on 8 vCPUs (AMD EPYC, Intel Xeon).", "r²SCAN single point, with a search for lower electronic states, in the DFT code, 11 runs (139 atoms): 337 to 832 s each on 16 vCPUs (AMD EPYC, AMD EPYC 9755, Intel Xeon, Intel Xeon 6975P-C).", "r²SCAN single point, with a search for lower electronic states, in the DFT code, 13 runs (138 to 139 atoms): 30 to 35 s each on one H100.", "PBEsol stresses of the perfect crystal, for its lattice, in the DFT code (6 atoms): 51 s on 16 vCPUs (AMD EPYC).", "PBEsol single point, with a search for lower electronic states, in the DFT code, 7 runs (138 to 139 atoms): 17 to 21 s each on one H100.", "RPBE stresses of the perfect crystal, for its lattice, in the DFT code (6 atoms): 49 s on 16 vCPUs (AMD EPYC).", "RPBE single point, with a search for lower electronic states, in the DFT code, 7 runs (138 to 139 atoms): 17 to 23 s each on one H100.", "r²SCAN single point, with a search for lower electronic states, in the DFT code, 3 runs (96 to 97 atoms): 347 to 665 s each on 8 vCPUs (AMD EPYC).", "PBEsol single point, with a search for lower electronic states, in the DFT code, 3 runs (96 to 97 atoms): 184 to 675 s each on 8 vCPUs (AMD EPYC, Intel Xeon).", "RPBE single point, with a search for lower electronic states, in the DFT code, 3 runs (96 to 97 atoms): 164 to 230 s each on 8 vCPUs (AMD EPYC)."]}